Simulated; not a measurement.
{"property": "wetting of a surface by a metal: the energies of its first pseudomorphic layers", "metal": "Hf", "substrate": "monolayer WS₂", "series": ["Whole layers on monolayer WS₂, by the metal", "Whole layers of Hf, by the substrate"], "slab": "It's one free-standing layer. Its cell has 3 atoms.", "method": "Plane-wave PAW DFT, with a dipole correction, a 15×15 k-mesh and 0.15 eV of Gaussian smearing, from which the energies are extrapolated to none. r²SCAN+rVV10 (cutoff 450 eV) chose the structures. PBEsol (420 eV) and rev-vdW-DF2 (420 eV) relaxed those again wherever they give a value, with no wider search. Each of these has its own lattice constant. In the DFT code each final energy had a search for lower electronic states with collinear spins, which doesn't try every magnetic order. There is no spin–orbit, zero-point or thermal term, and no vibrations were calculated. The free atom is in each method's lowest state, which needn't be the real atom's.", "search": "Each layer has one atom in the face's smallest cell. It was relaxed from several symmetric places on each of the lowest stacks so far. Each method then relaxed the best again from a shifted start with no symmetry, while the other places may be saddles. Structures in which the metal tears the sheet weren't searched for, and can lie lower. The face's smallest cell allows nothing with a longer period, such as a slightly denser or looser layer, a dislocation, a ripple, or an alloy or antiferromagnetic order within a layer, any of which could lie lower. The clean face is unreconstructed too, which favours wetting where the real one reconstructs.", "definitions": "A layer's energy is the best stack's with it less the best without it, for each atom, over the unstrained bulk metal. If the first is negative, a whole layer is lower than large islands on this bare surface, so the metal wets it in equilibrium. If it's positive, this pseudomorphic layer alone doesn't wet.", "known_errors": "This method missed our own mark against measurements. In r²SCAN+rVV10 the first layer's sign gave the observed growth in 29 of 35 pairs, and wrongly said 'wets' in 1 and 'does not wet' in 5, while guessing that metals alone are wetted gets 29. Most of the latter misses are cobalt's. Real growth needn't be in equilibrium, and no nitride or carbide was among those pairs. On twelve of their own faces, metals' layers, which should be zero, were within 0.04 eV of it (about 1% of their cohesive energies). The smallest cell can hold a layer that isn't stable. ", "layers'_energies_over_the_bulk_metal_eV": {"layer 1": {"r²SCAN+rVV10": 1.25, "PBEsol": 1.17, "rev-vdW-DF2": 1.23}, "layer 2": {"r²SCAN+rVV10": -0.2, "PBEsol": -0.24, "rev-vdW-DF2": -0.27}, "layer 3": {"r²SCAN+rVV10": 0.07, "PBEsol": 0.02, "rev-vdW-DF2": 0.03}}, "agreement_on_the_sign": {"layer 1": "all 3 methods agree", "layer 2": "all 3 methods agree", "layer 3": "too close to tell, as a value is within 0.04 eV of zero"}, "first_layer's_change_of_the_surface_energy_J_per_m2": {"r²SCAN+rVV10": 2.3, "PBEsol": 2.19, "rev-vdW-DF2": 2.26}, "first_layer's_binding_against_free_atoms_eV": {"r²SCAN+rVV10": 5.44, "PBEsol": 5.89, "rev-vdW-DF2": 5.25}, "free_atom's_unpaired_electrons": {"r²SCAN+rVV10": 2.0, "PBEsol": 2.0, "rev-vdW-DF2": 2.0}, "bulk_metal_cohesive_energy_eV": {"r²SCAN+rVV10": 6.69, "PBEsol": 7.06, "rev-vdW-DF2": 6.48}, "in_r²SCAN+rVV10": {"surface_cell_ang": [[3.17, 0.0], [1.585, 2.745]], "bulk_metal": "hcp, with a = 3.186 Å and c = 5.025 Å", "principal_strains_of_the_layers_percent": {"against its own hcp (0001)": [-0.5, -0.5]}, "clean_slab": {"highest_filled_and_lowest_empty_level_on_the_mesh_from_the_vacuum_eV": [-5.95, -3.98]}, "with 1 layer": {"neighbours_beneath_from_the_first_layer_up": ["3 S at 2.50 Å, and straight above W at a depth of 3.40 Å"], "top_layer's_other_places_over_this_one_eV": {"1 S at 2.56 Å, and straight above S at a depth of 2.56 Å": 0.38}, "bader_charges_from_the_first_layer_up_e": [0.74], "Hirshfeld_moments_from_the_first_layer_up_muB": [0.62], "top_layer's_d_band_centre_within_-10_to_8_eV_of_the_Fermi_level_eV": 1.45, "work_function_eV": 4.4, "atoms_ang": ["S 1.387 0.801 2.032", "W -0.198 -0.114 3.566", "S 1.387 0.801 5.264", "Hf 4.557 2.631 6.969"]}, "with 2 layers": {"neighbours_beneath_from_the_first_layer_up": ["3 S at 2.60 Å, and straight above W at a depth of 3.52 Å", "3 Hf at 3.02 Å, and straight above S at a depth of 4.25 Å"], "Hirshfeld_moments_from_the_first_layer_up_muB": [0.0, 0.97], "top_layer's_d_band_centre_within_-10_to_8_eV_of_the_Fermi_level_eV": 1.73, "work_function_eV": 4.26, "atoms_ang": ["S 1.387 0.800 1.992", "W -0.198 -0.115 3.539", "S 1.387 0.800 5.216", "Hf 4.557 2.631 7.063", "Hf 6.142 3.546 9.471"]}, "with 3 layers": {"neighbours_beneath_from_the_first_layer_up": ["3 S at 2.55 Å, and straight above W at a depth of 3.46 Å", "3 Hf at 3.16 Å, and straight above S at a depth of 4.35 Å", "3 Hf at 3.01 Å, and straight above Hf at a depth of 4.97 Å"], "Hirshfeld_moments_from_the_first_layer_up_muB": [0.0, -0.05, 0.7], "top_layer's_d_band_centre_within_-10_to_8_eV_of_the_Fermi_level_eV": 1.77, "work_function_eV": 4.44, "atoms_ang": ["S 1.386 0.800 1.984", "W -0.199 -0.115 3.524", "S 1.387 0.801 5.216", "Hf 4.557 2.631 6.988", "Hf 6.142 3.547 9.566", "Hf 9.313 5.377 11.954"]}}, "run_times": ["r²SCAN+rVV10 scan of a sheet's lattice constant in the DFT code (3 atoms): 13 s on 8 vCPUs (AMD EPYC).", "r²SCAN+rVV10 relaxation of a clean slab (3 atoms): 20 s on 16 vCPUs (AMD EPYC).", "r²SCAN+rVV10 relaxation of whole layers, with the search for lower states, in the DFT code, 21 runs (4 to 6 atoms): 193 to 1,657 s each on 8 vCPUs (AMD EPYC, Intel Xeon).", "r²SCAN+rVV10 relaxation of whole layers from a shifted start, with no symmetry, in the DFT code, 3 runs (4 to 6 atoms): 62 to 95 s each on 8 vCPUs (AMD EPYC).", "PBEsol scan of a sheet's lattice constant in the DFT code (3 atoms): 12 s on 8 vCPUs (AMD EPYC).", "PBEsol relaxation of a clean slab (3 atoms): 4 s on 16 vCPUs (AMD EPYC).", "PBEsol relaxation of whole layers, with the search for lower states, in the DFT code, 3 runs (4 to 6 atoms): 43 to 93 s each on 8 vCPUs (AMD EPYC).", "PBEsol relaxation of whole layers from a shifted start, with no symmetry, in the DFT code, 3 runs (4 to 6 atoms): 15 to 35 s each on 8 vCPUs (AMD EPYC, Intel Xeon).", "rev-vdW-DF2 scan of a sheet's lattice constant in the DFT code (3 atoms): 23 s on 8 vCPUs (AMD EPYC).", "rev-vdW-DF2 relaxation of a clean slab (3 atoms): 4 s on 16 vCPUs (AMD EPYC).", "rev-vdW-DF2 relaxation of whole layers, with the search for lower states, in the DFT code, 3 runs (4 to 6 atoms): 53 to 88 s each on 8 vCPUs (AMD EPYC).", "rev-vdW-DF2 relaxation of whole layers from a shifted start, with no symmetry, in the DFT code, 3 runs (4 to 6 atoms): 23 to 29 s each on 8 vCPUs (AMD EPYC).", "r²SCAN+rVV10 single point of a clean slab, with the search for lower states, in the DFT code (3 atoms): 15 s on 16 vCPUs (AMD EPYC).", "r²SCAN+rVV10 states of a free atom in the DFT code (1 atoms): 61 s on 8 vCPUs (AMD EPYC).", "r²SCAN+rVV10 relaxation of a bulk metal in the DFT code (2 atoms): 16 s on 8 vCPUs (AMD EPYC).", "PBEsol single point of a clean slab, with the search for lower states, in the DFT code (3 atoms): 9 s on 16 vCPUs (AMD EPYC).", "PBEsol states of a free atom in the DFT code (1 atoms): 22 s on 8 vCPUs (AMD EPYC).", "PBEsol relaxation of a bulk metal in the DFT code (2 atoms): 10 s on 8 vCPUs (AMD EPYC).", "rev-vdW-DF2 single point of a clean slab, with the search for lower states, in the DFT code (3 atoms): 11 s on 16 vCPUs (AMD EPYC).", "rev-vdW-DF2 states of a free atom in the DFT code (1 atoms): 70 s on 8 vCPUs (Intel Xeon).", "rev-vdW-DF2 relaxation of a bulk metal in the DFT code (2 atoms): 12 s on 8 vCPUs (AMD EPYC)."]}